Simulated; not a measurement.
{"material": "amorphous Ge₃₀Sb₉Se₃₁.₇Te₂₉.₃", "family": "chalcogenide glasses", "design": {"Ge": 30, "As": 0, "Sb": 9, "Si": 0, "Ga": 0, "chalcogens": {"Se": 52, "Te": 48}}, "nominal_atomic_percent": {"Ge": 30, "Sb": 9, "Se": 31.72, "Te": 29.28}, "method": "One small cell of this glass, which a learned potential quenched from the melt. r²SCAN-D3 in the DFT code relaxed the atoms without spin, in a cell whose volume the potential had set, and HSE06 was run on the result. A gap lies between a cell's highest filled and lowest empty levels at Γ. The gap without tail states leaves about four orbitals per hundred atoms out of each band. The formation energy is from the elements' crystals, with no correction. The quench is many orders of magnitude faster than any real melt's, and the glass has no hydrogen or pores, so a deposited film may be denser or lighter. This composition may crystallise or unmix when it is really melted. In tests r²SCAN-D3 lowered the potential's resting cells by 20 to 75 meV/atom, so the potential's structures are approximate.", "check_against_measurements": "None of these values has been checked against measurements.", "atoms_in_the_cell": {"Ge": 23, "Sb": 6, "Se": 25, "Te": 23}, "shows_crystalline_order": false, "formation_energy_ev_per_atom": -0.086, "r2scan_gap_ev": 0.734, "r2scan_gap_without_tail_states_ev": 1.271, "hse06_gap_ev": 1.049, "hse06_gap_without_tail_states_ev": 1.667, "relaxation": {"converged": true, "steps": 17, "energy_change_ev": -2.245, "largest_force_left_ev_per_angstrom": 0.048}, "structure_from_the_learned_potential": {"cubic_cell_side_angstrom": 13.505, "positions_angstrom": {"Ge": [[6.626, 12.425, 1.194], [8.039, 6.766, 8.327], [0.058, 10.035, 10.344], [4.924, 7.383, 10.61], [2.883, 10.211, 5.883], [4.682, 9.797, 12.588], [6.55, 12.363, 5.6], [11.157, 3.802, 10.853], [13.312, 1.661, 9.011], [5.067, 7.56, 5.631], [1.899, 3.696, 1.664], [11.699, 7.728, 7.158], [11.112, 6.121, 3.984], [10.121, 7.343, 0.732], [13.273, 11.626, 7.442], [1.296, 10.57, 0.796], [7.324, 1.989, 10.941], [12.313, 0.336, 11.881], [7.684, 6.257, 3.777], [3.049, 0.154, 7.638], [11.61, 9.836, 12.729], [9.491, 1.386, 5.91], [5.907, 1.85, 7.551]], "Sb": [[9.996, 11.575, 4.306], [3.205, 3.922, 9.593], [8.229, 8.822, 11.086], [1.776, 7.072, 3.324], [0.941, 0.47, 3.276], [9.281, 2.219, 0.953]], "Se": [[5.731, 7.843, 3.423], [11.724, 11.211, 9.19], [3.474, 5.282, 2.427], [7.433, 11.391, 3.429], [12.861, 6.108, 5.556], [3.559, 6.458, 8.95], [2.745, 6.918, 5.759], [5.189, 9.636, 6.728], [10.315, 0.597, 3.705], [11.922, 6.124, 1.737], [1.013, 0.56, 10.708], [0.232, 8.675, 13.37], [3.912, 7.53, 12.747], [6.567, 5.904, 6.583], [8.888, 3.439, 12.102], [5.371, 13.306, 8.6], [5.362, 9.744, 10.269], [3.86, 3.05, 7.18], [10.597, 7.554, 11.84], [6.536, 10.009, 0.507], [10.295, 9.6, 1.34], [7.477, 3.083, 8.822], [11.029, 1.486, 9.79], [7.134, 6.324, 10.645], [8.647, 9.04, 8.511]], "Te": [[5.185, 2.382, 12.356], [7.889, 12.939, 10.973], [13.405, 3.119, 3.262], [0.063, 7.662, 9.144], [3.602, 12.769, 5.097], [12.433, 2.824, 13.17], [12.88, 10.106, 5.417], [1.191, 4.453, 12.776], [9.566, 4.054, 4.106], [0.474, 4.146, 8.747], [9.203, 12.964, 13.426], [6.414, 2.261, 1.387], [2.943, 1.311, 1.498], [2.954, 11.71, 12.628], [13.213, 0.602, 6.631], [9.512, 8.077, 4.585], [6.824, 1.609, 5.078], [7.846, 6.211, 1.026], [12.977, 12.396, 1.385], [2.112, 11.038, 8.524], [9.126, 12.238, 6.928], [10.239, 5.443, 8.133], [2.949, 9.605, 2.639]]}}, "structure_relaxed_by_dft": {"cubic_cell_side_angstrom": 13.505, "positions_angstrom": {"Ge": [[6.591, 12.515, 1.218], [8.064, 6.614, 8.274], [13.457, 10.033, 10.33], [4.997, 7.446, 10.619], [2.77, 10.319, 5.581], [5.094, 9.859, 12.556], [6.501, 12.448, 5.577], [11.245, 3.595, 11.089], [13.279, 1.61, 9.013], [5.069, 7.644, 5.685], [1.835, 3.564, 1.891], [11.481, 7.428, 7.28], [11.122, 6.166, 4.059], [10.326, 7.198, 0.591], [13.196, 11.507, 7.254], [1.664, 10.266, 0.627], [7.044, 2.176, 11.196], [12.389, 13.503, 11.8], [7.955, 6.532, 3.525], [2.705, 0.07, 7.668], [12.185, 9.785, 12.79], [9.619, 1.285, 5.89], [5.57, 1.938, 7.579]], "Sb": [[10.0, 11.665, 3.947], [3.138, 3.995, 9.513], [8.655, 8.504, 11.128], [1.862, 7.114, 3.242], [1.054, 0.339, 3.553], [8.904, 3.168, 1.115]], "Se": [[5.757, 7.326, 3.419], [11.685, 11.161, 9.04], [3.462, 5.258, 2.308], [7.24, 11.449, 3.411], [12.845, 6.045, 5.612], [3.366, 6.597, 9.157], [2.726, 7.102, 5.727], [5.245, 9.849, 6.419], [10.191, 0.759, 3.514], [11.947, 5.931, 1.81], [1.01, 0.334, 10.589], [0.605, 8.313, 13.389], [4.382, 7.588, 12.891], [6.429, 5.923, 6.701], [8.803, 3.627, 11.951], [5.078, 13.409, 8.613], [5.491, 9.702, 10.162], [3.605, 3.214, 7.08], [10.771, 6.976, 11.759], [7.056, 10.17, 0.269], [10.504, 9.464, 1.108], [6.934, 3.21, 9.053], [10.992, 1.531, 9.74], [7.173, 6.302, 10.608], [8.836, 8.836, 8.528]], "Te": [[5.097, 3.127, 12.636], [7.692, 13.184, 11.375], [0.465, 3.067, 4.034], [13.416, 7.608, 9.161], [3.435, 13.076, 5.003], [12.328, 2.287, 13.439], [12.907, 10.495, 4.922], [0.775, 4.203, 13.095], [9.223, 4.323, 4.336], [0.335, 4.2, 9.005], [9.058, 13.504, 0.296], [6.156, 2.587, 1.649], [2.747, 1.199, 1.383], [3.265, 11.671, 12.653], [12.977, 0.551, 6.613], [9.566, 8.255, 4.608], [6.792, 1.768, 5.274], [7.942, 6.174, 0.891], [13.136, 11.934, 0.736], [2.1, 10.94, 8.259], [9.16, 12.123, 6.614], [10.118, 5.109, 8.157], [3.291, 9.521, 2.526]]}}, "run_times": ["a learned potential's quench at 0.5 K/ps in LAMMPS, 4 melts to a run, 4 runs (400 atoms): 5,819 to 9,123 s each on 4 vCPUs (AMD EPYC).", "a learned potential's quench of 6 small cells in LAMMPS (83 atoms): 217 s on 4 vCPUs (AMD EPYC).", "r²SCAN-D3 relaxation, 6 runs (77 to 83 atoms): 129 to 403 s each on 16 vCPUs (AMD EPYC, Intel Xeon).", "r²SCAN-D3 single point, 6 runs (77 to 83 atoms): 10 to 34 s each on 16 vCPUs (AMD EPYC, Intel Xeon).", "HSE06 single point, 6 runs (77 to 83 atoms): 33 to 64 s each on 16 vCPUs (AMD EPYC, Intel Xeon)."]}